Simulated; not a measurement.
{"formula": "SrPd4In2", "space_group": "I4/mcm", "property": "phonon-limited electrical resistivity", "method": {"name": "An attempt at harmonic phonons and their coupling to the electrons by linear response in r²SCAN, without spin–orbit coupling", "program": "dft", "known_error": "In our tests, several metals that have been made had an imaginary phonon in PBEsol, and of the 48 that didn't, three had one in r²SCAN."}, "structure": {"cell": {"a": 8.163, "c": 8.512}, "sites": [["Sr", "4a", 0, 0, 0.25], ["Pd", "16l", 0.1458, 0.6458, 0.1643], ["In", "8h", 0.3487, 0.8487, 0]], "relaxed_in": "r²SCAN", "starting_structure": "a guess, made by putting other elements into another crystal's structure, and relaxing or resizing it with learned potentials"}, "values": {"resistivity_300K_microohm_cm": null}, "ground_state": {"method": "r²SCAN", "program": "dft", "energy_above_hull_meV_per_atom": 6, "magnetic_order": "none"}, "notes_on_the_results": {"notes": ["No value is given. In r²SCAN it has an imaginary harmonic phonon, of 4.2i meV at q = (0, 0, 1) in the reciprocal axes of the cell that is given. The crystal may distort, or be held by its atoms' own motion, or the functional may be wrong. A mode this small can also come from too few k-points. In that phonon, Pd has 71% of the atoms' mean square displacement and In 28%. That displacement is 99% in the plane of a and b. Of the mean square motion between Pd and its nearest neighbours (In and Pd), nearly all is across the bonds."]}, "run_times": {"this_property": ["r²SCAN single point, 2 runs (14 atoms): 9 s (32 k-points) and 27 s (7×7×7 k-mesh) on 4 vCPUs (Intel Xeon).", "r²SCAN relaxation, 2 runs (14 atoms, 5 steps): 12 s (192 k-points) and 19 s (7×7×7 k-mesh) on 16 vCPUs (Intel Xeon).", "r²SCAN DFPT electron–phonon coupling with its ground state, Boltzmann resistivity and Eliashberg equations, stopped early after an imaginary phonon (14 atoms, 108 k-points, 4-point q-mesh): 3.8 min on 60 vCPUs (Intel Xeon).", "Together these used 4.0 vCPU-hours."]}}